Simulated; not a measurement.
{"material": "R-3m RbErO₂(0001) on Fd-3m ZnGa₂O₄(111)", "family": "junctions of semiconductors and insulators", "design": {"substrate": "ZnGa2O4", "film": "RbErO2", "fit": 1}, "method": "One abrupt interface between two stoichiometric slabs in vacuum, at 0 K, with the film strained to the substrate. Indices are on the axes of each space group's standard setting. Each crystal was relaxed beforehand in r²SCAN+rVV10 in VASP. The learned potential PET-MAD ranked its faces and endings, and with D3 chose the arrangement, and but for magnetic metals and some other magnets set the film's thinning and inner displacements and each slab's far face, which DFT holds as they are. r²SCAN+rVV10 in our DFT code (PAW, 480 eV, dipole correction) relaxed up to 6 Å on each side of the interface, and the same atoms of each slab alone, for up to three pairs of endings. The values are those of the pair with the highest work of separation less the cost of its two cuts, which is the potential's less what the bare slabs gain in DFT. Band edges are those of the unstrained bulk crystals in HSE06, plus any spin–orbit shift from r²SCAN in VASP, lined up by the atoms' potentials in each slab's middle, and followed to the interface along any field there.", "check_against_measurements": {"summary": "The valence offsets were compared with published measurements on 103 pairs, whatever face was measured, and the conduction offsets on 40, many of them derived from measured gaps. They were 0.91 and 0.93 eV off (root mean square). Half of the valence offsets were within 0.38 eV, but 19 missed by over 1 eV, and the worst by 3.9 eV. Sorted afterwards, those with a face that is said to be made neutral by a partly filled plane, or with a warning of a field, did no better than predicting no change, and those with a gap of over 6 eV were about 1.2 eV off. The work and the dipole are unchecked. About a fifth of the library was added after this comparison: most of its magnets, ordered alloys and semimetals, every crystal of over 24 atoms, and those with Pr, Nd or a noble gas.", "properties": {"valence offset": {"bar": "missed, with a mean error in a change of 0.92 eV, against a bar of 0.35 and 1.76 for predicting no change", "least_change_taken_as_resolved": "0.95 eV"}, "conduction offset": {"bar": "missed, with a mean error in a change of 0.70 eV, against a bar of 0.35 and 1.42 for predicting no change", "least_change_taken_as_resolved": "0.95 eV"}}}, "known_limit": "Where our DFT code holds a lanthanide's 4f shell in the core, it uses pslibrary's PAW files with an added f projector. That projector was set by agreement with VASP, so a repeat in VASP isn't wholly independent. Our DFT code often warns that a k-mesh, which is shifted off Γ, lacks the crystal's symmetry. For 107 bulk crystals with that warning, the HSE06 gaps were within 0.1 eV of VASP's. Its effect on the slabs is untested.", "warnings": ["The 4f electrons of Er are held in the core, as for a trivalent atom, by pslibrary's PAW files with an added f projector that was set by agreement with VASP.", "Nothing tests how far the two crystals would react in time, or whether this interface could be grown. Other faces, endings or oxygen contents can give very different values."], "caution": "Some of these results are doubtful; see the notes after them.", "substrate": {"formula": "ZnGa2O4", "space_group": "Fd-3m", "lattice_lengths_A": [8.322, 8.322, 8.322], "face": "(111)", "cells_in_the_ending": 2, "outer_planes_before_relaxing": "Ga, Zn₂ at 0.6 Å, O₈ at 1.3 Å, Ga₆ at 2.4 Å", "on_the_relaxed_bare_face": "each element's outermost atom lies at a depth of 0.0 Å for Ga, 0.7 Å for Zn and 0.8 Å for O", "hse06_gap_eV": 4.42, "r2scan_rvv10_gap_without_spin_orbit_coupling_eV": 3.2, "spin_orbit_coupling_included": true, "bare_ionisation_energy_eV": 6.49, "bare_electron_affinity_eV": 2.07}, "film": {"formula": "RbErO2", "space_group": "R-3m", "lattice_lengths_A": [3.425, 3.425, 19.4], "face": "(0001)", "cells_in_the_ending": 2, "outer_planes_before_relaxing": "Rb, O₂ at 2.1 Å", "on_the_relaxed_bare_face": "each element's outermost atom lies at a depth of 0.0 Å for Rb, 1.8 Å for O and 2.9 Å for Er", "note": "The lattice lengths are the unstrained crystal's, and the bare levels the strained film's.", "hse06_gap_eV": 5.09, "r2scan_rvv10_gap_without_spin_orbit_coupling_eV": 4.09, "spin_orbit_coupling_included": true, "bare_ionisation_energy_eV": 2.15, "bare_electron_affinity_eV": -2.94}, "fit": "6 cells of RbErO₂(0001) on 2 of ZnGa₂O₄(111), with [1-100] along [1-10], in 60.0 Å² and 184 atoms; the film is strained by −0.8% and −0.8% in the plane and +0.4% along its normal", "values": {"valence_offset_eV": 1.53, "conduction_offset_eV": 2.2, "work_of_separation_J_per_m2": 0.97, "shortest_distance_across_A": 2.65, "interface_dipole_eV": -2.82, "alignment": "staggered (type II), with the lower conduction edge in ZnGa₂O₄ and the higher valence edge in RbErO₂"}, "standard_errors": {"valence_offset_eV": 0.06, "conduction_offset_eV": 0.06, "interface_dipole_eV": 0.06}, "definitions": {"valence_offset_eV": "The film's valence edge less the substrate's.", "conduction_offset_eV": "The film's conduction edge less the substrate's.", "work_of_separation_J_per_m2": "The energy to part the interface into two relaxed slabs, with the film still strained.", "shortest_distance_across_A": "The shortest distance between an atom of the substrate and one of the film.", "interface_dipole_eV": "How far joining raises the film's levels against the substrate's, from where a common vacuum level puts them.", "standard_errors": "Rough allowances for tied endings, a field in a slab, charge in r²SCAN's bands or a semimetal's gap on the k-mesh. They aren't statistical, and leave out the method's own error."}, "search": ["the learned potential PET-MAD, with D3's dispersion, relaxed 32 placings, and has a work of separation of 1.11 J/m² for this one", "ZnGa₂O₄(111) is made neutral by a partly filled outer plane, and ends, before relaxing and in 2 cells of its face, in Ga, Zn₂ at 0.6 Å, O₈ at 1.3 Å, Ga₆ at 2.4 Å", "RbErO₂(0001) is made neutral by a partly filled outer plane, and ends, before relaxing and in 2 cells of its face, in Rb, O₂ at 2.1 Å", "the potential has no spin, and was given Y in place of Er"], "other_endings": [], "bonding": "shortest distance across 2.65 Å (Rb–O, the film's atom first); contacts within 1.17 times their covalent radii and 0.7 Å of both atoms' shortest: Rb–O 11.7 per nm² at 2.65–3.14 Å, Rb–Zn 1.7 per nm² at 2.95 Å, Rb–Ga 3.3 per nm² at 3.59–3.64 Å", "structure": {"cell_A": [[-2.942, 5.096, 0.0], [-8.827, -5.096, 0.0], [0.0, 0.0, 53.76]], "symbols": "Ga Zn Zn O O O O O O O O Ga Ga Ga Ga Ga Ga O O O O O O O O Zn Zn Ga Ga Zn Zn O O O O O O O O Ga Ga Ga Ga Ga Ga O O O O O O O O Zn Zn Ga Ga Zn Zn O O O O O O O O Ga Ga Ga Ga Ga Ga O O O O O O O O Zn Zn Ga Ga Zn Zn O O O O O O O O Ga Ga Ga Ga Ga Ga O O O O O O O O Zn Zn Ga Rb O O Er Er O O Rb Rb O O Er Er O O Rb Rb O O Er Er O O Rb Rb O O Er Er O O Rb Rb O O Er Er O O Rb Rb O O Er Er O O Rb Rb O O Er Er O O Rb Rb O O Er Er O O Rb Rb O O Er Er O O Rb", "substrate_atoms": 112, "positions_from_the_learned_potential_A": [[-5.89, 3.39, 7.13], [-8.92, 1.65, 7.83], [-2.86, 1.74, 7.86], [-7.44, -2.47, 8.15], [-7.25, 2.6, 7.99], [-8.8, -0.12, 8.15], [-4.54, 2.58, 7.98], [-10.18, -2.48, 8.19], [-2.98, -0.13, 7.97], [-0.04, -0.02, 8.28], [-5.85, 0.02, 8.3], [-4.49, -0.83, 9.32], [-4.32, 4.3, 9.35], [-5.91, 1.62, 9.32], [-10.25, -0.83, 9.14], [-7.38, -0.87, 9.12], [-8.79, -3.37, 9.14], [-2.94, -1.69, 10.17], [-8.81, -1.69, 10.28], [-7.22, 0.8, 10.45], [-10.45, 0.76, 10.42], [-5.86, -1.56, 10.45], [-1.37, 0.77, 10.45], [-4.5, 0.8, 10.43], [-2.96, 3.53, 10.46], [-5.93, -3.42, 11.08], [-2.9, 1.72, 11.12], [-8.79, -5.08, 11.66], [-5.92, -0.02, 11.68], [-5.88, 3.4, 12.26], [-8.84, -1.7, 12.21], [-4.55, -0.77, 12.93], [-1.34, -0.77, 12.93], [-5.88, 1.54, 12.93], [-10.43, -0.77, 12.93], [-7.22, -0.77, 12.93], [-8.83, -3.55, 12.93], [-8.83, 1.7, 13.04], [-2.94, 1.7, 13.04], [-1.47, 0.85, 14.08], [-7.36, -4.25, 14.08], [-2.94, 3.4, 14.08], [-7.36, 0.85, 14.08], [-4.41, 0.85, 14.08], [-5.88, -1.7, 14.08], [-8.83, -5.1, 15.12], [-5.88, 0.0, 15.12], [-4.28, 2.47, 15.23], [-4.55, -2.63, 15.23], [-2.94, 0.16, 15.23], [-7.22, -2.63, 15.23], [-1.61, 2.47, 15.23], [-8.83, 0.16, 15.23], [-5.88, 3.4, 15.88], [-8.83, -1.7, 15.88], [-5.88, -3.4, 16.48], [-2.94, 1.7, 16.48], [-8.83, -5.1, 17.08], [-5.88, 0.0, 17.08], [-1.61, 0.93, 17.74], [-7.22, -4.17, 17.74], [-2.94, 3.24, 17.74], [-7.49, 0.93, 17.74], [-4.28, 0.93, 17.74], [-5.88, -1.85, 17.74], [-5.88, 3.4, 17.85], [-8.83, -1.7, 17.85], [-7.36, -2.55, 18.89], [-4.41, -2.55, 18.89], [-8.83, 0.0, 18.89], [-4.41, 2.55, 18.89], [-1.47, 2.55, 18.89], [-2.94, -0.0, 18.89], [-5.88, -3.4, 19.92], [-2.94, 1.7, 19.92], [-10.16, -0.93, 20.03], [-1.61, -0.93, 20.03], [-8.83, -3.24, 20.03], [-4.28, -0.93, 20.03], [-7.49, -0.93, 20.03], [-5.88, 1.85, 20.03], [-8.83, -5.09, 20.75], [-5.89, -0.0, 20.7], [-2.92, -1.69, 21.29], [-8.85, -1.71, 21.32], [-5.91, -3.41, 21.82], [-2.91, 1.72, 21.87], [-7.46, -2.47, 22.54], [-4.32, -2.49, 22.54], [-8.82, -0.13, 22.54], [-4.54, 2.62, 22.52], [-10.16, -2.47, 22.56], [-2.95, -0.14, 22.52], [-0.01, -0.0, 22.7], [-5.88, 0.0, 22.68], [-4.38, -0.84, 23.66], [-1.45, -0.84, 23.79], [-5.86, 1.73, 23.66], [-10.33, -0.86, 23.83], [-7.4, -0.87, 23.68], [-8.86, -3.41, 23.83], [-5.91, 3.38, 24.66], [-8.8, -1.69, 24.7], [-7.2, 0.78, 24.84], [-7.44, -4.29, 24.81], [-5.87, -1.52, 24.85], [-1.38, 0.76, 24.87], [-4.57, 0.76, 24.87], [-2.98, 3.52, 24.86], [-5.88, -3.39, 24.57], [-2.93, 1.7, 24.96], [-5.9, 0.0, 26.1], [-8.84, -4.82, 46.63], [-9.72, -3.29, 44.68], [-9.78, 0.21, 44.78], [-10.72, -1.56, 43.67], [-7.79, -3.24, 43.52], [-8.75, -4.97, 42.38], [-8.79, -1.52, 42.43], [-9.75, 0.15, 40.32], [-9.75, -3.24, 40.32], [-7.78, -3.24, 38.22], [-10.73, -1.55, 38.22], [-8.76, -1.55, 37.08], [-8.76, -4.94, 37.08], [-9.75, 0.15, 35.94], [-9.75, -3.24, 35.94], [-10.73, -1.55, 33.83], [-7.78, -3.24, 33.83], [-8.78, -4.93, 31.84], [-8.75, -1.57, 31.82], [-9.75, -3.24, 30.5], [-9.76, 0.14, 30.65], [-10.74, -1.5, 29.54], [-7.75, -3.29, 29.49], [-11.65, 0.06, 27.25], [-2.95, -1.43, 46.63], [-3.84, 0.11, 44.68], [-3.9, 3.61, 44.78], [-4.84, 1.84, 43.67], [-1.91, 0.16, 43.52], [-2.87, -1.58, 42.38], [-2.9, 1.88, 42.43], [-3.86, 3.55, 40.32], [-3.86, 0.15, 40.32], [-1.9, 0.15, 38.22], [-4.84, 1.85, 38.22], [-2.88, 1.85, 37.08], [-2.88, -1.55, 37.08], [-3.86, 3.55, 35.94], [-3.86, 0.15, 35.94], [-4.84, 1.85, 33.83], [-1.9, 0.15, 33.83], [-2.89, -1.53, 31.84], [-2.87, 1.83, 31.79], [-3.86, 0.16, 30.52], [-3.85, 3.55, 30.62], [-4.87, 1.88, 29.53], [-1.88, 0.11, 29.46], [-2.81, -1.58, 27.41], [-5.89, -3.12, 46.63], [-6.78, -1.59, 44.68], [-6.84, 1.91, 44.78], [-7.78, 0.14, 43.67], [-4.85, -1.54, 43.52], [-5.81, -3.27, 42.38], [-5.84, 0.18, 42.43], [-6.8, 1.85, 40.32], [-6.8, -1.55, 40.32], [-4.84, -1.55, 38.22], [-7.78, 0.15, 38.22], [-5.82, 0.15, 37.08], [-5.82, -3.24, 37.08], [-6.8, 1.85, 35.94], [-6.8, -1.55, 35.94], [-7.78, 0.15, 33.83], [-4.84, -1.55, 33.83], [-5.83, -3.22, 31.86], [-5.81, 0.13, 31.81], [-6.81, -1.54, 30.55], [-6.79, 1.84, 30.65], [-7.81, 0.19, 29.56], [-4.82, -1.6, 29.48], [-5.84, -3.36, 27.56]], "relaxed_positions_A": [[-5.89, 3.39, 7.13], [-8.92, 1.65, 7.83], [-2.86, 1.74, 7.86], [-7.44, -2.47, 8.15], [-7.25, 2.6, 7.99], [-8.8, -0.12, 8.15], [-4.54, 2.58, 7.98], [-10.18, -2.48, 8.19], [-2.98, -0.13, 7.97], [-0.04, -0.02, 8.28], [-5.85, 0.02, 8.3], [-4.49, -0.83, 9.32], [-4.32, 4.3, 9.35], [-5.91, 1.62, 9.32], [-10.25, -0.83, 9.14], [-7.38, -0.87, 9.12], [-8.79, -3.37, 9.14], [-2.94, -1.69, 10.17], [-8.81, -1.69, 10.28], [-7.22, 0.8, 10.45], [-10.45, 0.76, 10.42], [-5.86, -1.56, 10.45], [-1.37, 0.77, 10.45], [-4.5, 0.8, 10.43], [-2.96, 3.53, 10.46], [-5.93, -3.42, 11.08], [-2.9, 1.72, 11.12], [-8.79, -5.08, 11.66], [-5.92, -0.02, 11.68], [-5.88, 3.4, 12.26], [-8.84, -1.7, 12.21], [-4.55, -0.77, 12.93], [-1.34, -0.77, 12.93], [-5.88, 1.54, 12.93], [-10.43, -0.77, 12.93], [-7.22, -0.77, 12.93], [-8.83, -3.55, 12.93], [-8.83, 1.7, 13.04], [-2.94, 1.7, 13.04], [-1.47, 0.85, 14.08], [-7.36, -4.25, 14.08], [-2.94, 3.4, 14.08], [-7.36, 0.85, 14.08], [-4.41, 0.85, 14.08], [-5.88, -1.7, 14.08], [-8.83, -5.1, 15.12], [-5.88, 0.0, 15.12], [-4.28, 2.47, 15.23], [-4.55, -2.63, 15.23], [-2.94, 0.16, 15.23], [-7.22, -2.63, 15.23], [-1.61, 2.47, 15.23], [-8.83, 0.16, 15.23], [-5.88, 3.4, 15.88], [-8.83, -1.7, 15.88], [-5.88, -3.4, 16.48], [-2.94, 1.7, 16.48], [-8.83, -5.1, 17.08], [-5.88, 0.0, 17.08], [-1.61, 0.93, 17.74], [-7.22, -4.17, 17.74], [-2.94, 3.24, 17.74], [-7.49, 0.93, 17.74], [-4.28, 0.93, 17.74], [-5.88, -1.85, 17.74], [-5.88, 3.4, 17.85], [-8.83, -1.7, 17.85], [-7.36, -2.55, 18.89], [-4.41, -2.55, 18.89], [-8.83, 0.0, 18.89], [-4.41, 2.55, 18.89], [-1.47, 2.55, 18.89], [-2.94, 0.0, 18.89], [-5.88, -3.4, 19.92], [-2.94, 1.7, 19.92], [-10.16, -0.93, 20.03], [-1.61, -0.93, 20.03], [-8.83, -3.24, 20.03], [-4.28, -0.93, 20.03], [-7.49, -0.93, 20.03], [-5.88, 1.85, 20.03], [-8.82, -5.1, 20.74], [-5.89, -0.0, 20.7], [-2.92, -1.69, 21.28], [-8.85, -1.71, 21.31], [-5.93, -3.42, 21.79], [-2.9, 1.72, 21.86], [-7.45, -2.46, 22.54], [-4.35, -2.51, 22.58], [-8.8, -0.12, 22.54], [-4.55, 2.6, 22.51], [-10.15, -2.46, 22.55], [-2.97, -0.15, 22.51], [-0.01, -0.0, 22.69], [-5.87, 0.01, 22.72], [-4.37, -0.84, 23.67], [-1.45, -0.84, 23.76], [-5.85, 1.73, 23.67], [-10.33, -0.87, 23.82], [-7.4, -0.88, 23.69], [-8.85, -3.41, 23.82], [-5.91, 3.38, 24.64], [-8.8, -1.69, 24.7], [-7.19, 0.79, 24.91], [-7.41, -4.28, 24.77], [-5.86, -1.53, 24.91], [-1.39, 0.75, 24.83], [-4.56, 0.76, 24.96], [-2.98, 3.52, 24.83], [-5.86, -3.38, 24.41], [-2.91, 1.72, 25.06], [-5.91, -0.02, 26.06], [-8.84, -4.81, 46.41], [-9.73, -3.28, 44.46], [-9.79, 0.22, 44.56], [-10.73, -1.55, 43.44], [-7.8, -3.23, 43.3], [-8.76, -4.96, 42.15], [-8.79, -1.5, 42.2], [-9.75, 0.17, 40.1], [-9.75, -3.23, 40.1], [-7.79, -3.23, 37.99], [-10.73, -1.53, 37.99], [-8.77, -1.53, 36.85], [-8.77, -4.93, 36.85], [-9.75, 0.17, 35.71], [-9.75, -3.23, 35.71], [-10.73, -1.53, 33.6], [-7.79, -3.23, 33.6], [-8.78, -4.91, 31.55], [-8.75, -1.55, 31.51], [-9.76, -3.22, 30.27], [-9.77, 0.15, 30.42], [-10.75, -1.49, 29.34], [-7.76, -3.28, 29.29], [-11.64, 0.06, 27.14], [-2.96, -1.41, 46.41], [-3.84, 0.12, 44.46], [-3.9, 3.62, 44.56], [-4.84, 1.85, 43.44], [-1.91, 0.17, 43.3], [-2.87, -1.56, 42.15], [-2.91, 1.89, 42.2], [-3.87, 3.56, 40.1], [-3.87, 0.17, 40.1], [-1.91, 0.17, 37.99], [-4.85, 1.87, 37.99], [-2.89, 1.87, 36.85], [-2.89, -1.53, 36.85], [-3.87, 3.56, 35.71], [-3.87, 0.17, 35.71], [-4.85, 1.86, 33.6], [-1.91, 0.17, 33.6], [-2.91, -1.52, 31.52], [-2.89, 1.84, 31.5], [-3.86, 0.18, 30.28], [-3.86, 3.57, 30.39], [-4.87, 1.9, 29.29], [-1.88, 0.13, 29.26], [-2.76, -1.56, 27.28], [-5.9, -3.11, 46.41], [-6.79, -1.58, 44.46], [-6.85, 1.92, 44.56], [-7.79, 0.15, 43.44], [-4.85, -1.53, 43.3], [-5.82, -3.26, 42.15], [-5.85, 0.2, 42.2], [-6.81, 1.86, 40.1], [-6.81, -1.53, 40.1], [-4.85, -1.53, 37.99], [-7.79, 0.17, 37.99], [-5.83, 0.17, 36.85], [-5.83, -3.23, 36.85], [-6.81, 1.87, 35.71], [-6.81, -1.53, 35.71], [-7.79, 0.17, 33.6], [-4.85, -1.53, 33.6], [-5.82, -3.21, 31.53], [-5.82, 0.15, 31.49], [-6.83, -1.53, 30.3], [-6.8, 1.86, 30.39], [-7.81, 0.2, 29.3], [-4.83, -1.57, 29.2], [-5.89, -3.37, 27.36]], "largest_force_eV_per_A": 0.06}, "notes_on_the_results": {"warnings": ["The slab of ZnGa₂O₄ carries a field, by which its levels are put 0.41 eV lower at the interface than in its middle. The values are less sure for that.", "Alone, the slab of ZnGa₂O₄ has states deep in its gap, as a face that isn't fully reconstructed does. Its bare levels, the dipole and the work may therefore be far from a real surface's, and so may the line-up where the crystals hardly bond.", "Alone, the slab of RbErO₂ has states deep in its gap, as a face that isn't fully reconstructed does. Its bare levels, the dipole and the work may therefore be far from a real surface's, and so may the line-up where the crystals hardly bond."]}, "run_times": ["structure search with the learned potential PET-MAD and D3 (184 atoms): 527 s on 16 vCPUs (Intel Xeon).", "r²SCAN+rVV10 potentials and edges of a bulk crystal in our DFT code, 2 runs (4 to 14 atoms): 4 to 5 s each on 16 vCPUs (AMD EPYC).", "HSE06 band edges of a bulk crystal in our DFT code (14 atoms): 18 s on 16 vCPUs (Intel Xeon).", "HSE06 band edges of a bulk crystal in our DFT code (4 atoms): 30 s on 16 vCPUs (Intel Xeon).", "r²SCAN+rVV10 relaxation of a slab in our DFT code, 3 runs (72 to 184 atoms): 113 to 2,980 s each on 16 vCPUs (Intel Xeon).", "r²SCAN+rVV10 single point of a slab in our DFT code, 3 runs (72 to 184 atoms): 44 to 307 s each on 16 vCPUs (Intel Xeon)."]}